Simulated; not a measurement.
{"material": "P6₃/mmc Zr(10-10) on 4H SiC(11-20)", "family": "metals on semiconductors and insulators", "design": {"substrate": "SiC 4H", "film": "Zr", "fit": 1}, "method": "One abrupt interface between two stoichiometric slabs in vacuum, at 0 K, with the film strained to the substrate. Indices are on the axes of each space group's standard setting. Each crystal was relaxed beforehand in r²SCAN+rVV10 in VASP. The learned potential PET-MAD ranked its faces and endings, and with D3 chose the arrangement, and but for magnetic metals and some other magnets set the film's thinning and inner displacements and each slab's far face, which DFT holds as they are. r²SCAN+rVV10 in our DFT code (PAW, 480 eV, dipole correction) relaxed up to 6 Å on each side of the interface, and the same atoms of each slab alone, for up to three pairs of endings. The values are those of the pair with the highest work of separation less the cost of its two cuts, which is the potential's less what the bare slabs gain in DFT. Band edges are those of the unstrained bulk crystals in HSE06, plus any spin–orbit shift from r²SCAN in VASP, lined up by the atoms' potentials in each slab's middle, and followed to the interface along any field there.", "check_against_measurements": {"summary": "The barriers were compared with published measurements on 249 pairs, whatever face was measured and with a pair's two barriers related by its measured gap, and were 0.45 eV off for electrons and 0.53 for holes (root mean square), with the largest misses on wide gaps. Their differences between two substrates under one metal beat predicting none, though for electrons only narrowly without the gaps of over 5 eV, but those between two metals on one substrate didn't: they were 0.44 eV off against 0.38, though 70% of those measured at 0.2 eV or more had the right sign. The works were compared with those of 62 pairs, mostly from liquid drops on ceramics or glass and then raised by 28% (the median by which the solid metals' calculated surface energies exceed their liquids' measured surface tensions), and were 0.76 J/m² too high on average, most of all on nitrides, SiC and diamond, and their differences were worse than predicting none (1.04 against 0.54 J/m²). The dipole is unchecked. Where two metals' barriers were calculated to differ by 0.65 eV or more, the measured difference was typically a third of that, so a ranking of metals is the calculation's, and may not hold in real contacts. The 25 electron barriers that were calculated at 0.6 eV or less, with 1.5 eV or more for holes, were 0.5 eV too low on average. About a fifth of the library was added after this comparison: most of its magnets, ordered alloys and semimetals, every crystal of over 24 atoms, and those with Pr, Nd or a noble gas. Eleven electron barriers with those metals, seven of them Cr's, were then 0.77 eV off, or 0.43 without Cr on BN, which was 2.2 eV too low. Three more were stopped unfinished.", "properties": {"electron barrier": {"bar": "missed, with an error in a change of substrate of 0.63 eV, against a bar of 0.40 and 1.31 for predicting no change", "least_change_taken_as_resolved": "0.65 eV"}, "hole barrier": {"bar": "missed, with an error in a change of substrate of 0.80 eV, against a bar of 0.40 and 1.71 for predicting no change", "least_change_taken_as_resolved": "0.8 eV"}}, "failed": {"a barrier's change between two metals on one substrate": "an error of 0.44 eV, against a bar of 0.40 and 0.38 for predicting no change", "work of separation": "an error in a change of 1.04 J/m², against a bar of 0.45 and 0.54 for predicting no change"}}, "known_limit": "Against measurements of liquid metals on crystals with a gap, this method's works of separation did worse than predicting no change. They are those of ideal, clean faces, and can be many times the measured ones, above all on diamond, SiC and nitrides.", "warnings": ["Nothing tests how far the two crystals would react in time, or whether this interface could be grown. Other faces, endings or oxygen contents can give very different values."], "substrate": {"formula": "SiC", "space_group": "P6_3mc (4H)", "lattice_lengths_A": [3.074, 3.074, 10.063], "face": "(11-20)", "cells_in_the_ending": 1, "outer_planes_before_relaxing": "Si₄C₄, Si₄C₄ at 1.5 Å", "on_the_relaxed_bare_face": "each element's outermost atom lies at a depth of 0.0 Å for C and 0.2 Å for Si", "hse06_gap_eV": 3.14, "r2scan_rvv10_gap_without_spin_orbit_coupling_eV": 2.57, "spin_orbit_coupling_included": false, "bare_ionisation_energy_eV": 6.57, "bare_electron_affinity_eV": 3.43}, "film": {"formula": "Zr", "space_group": "P6_3/mmc", "lattice_lengths_A": [3.236, 3.236, 5.14], "face": "(10-10)", "cells_in_the_ending": 1, "outer_planes_before_relaxing": "Zr, Zr at 0.9 Å, Zr at 2.8 Å", "note": "The lattice lengths are the unstrained crystal's, and the bare levels the strained film's.", "bare_work_function_eV": 4.13}, "fit": "3 cells of Zr(10-10) on 1 of SiC(11-20), with [0001] along [1-100], in 53.6 Å² and 126 atoms; the film is strained by +3.6% and +3.6% in the plane and −2.4% along its normal", "values": {"electron_barrier_eV": 1.55, "hole_barrier_eV": 1.59, "work_of_separation_J_per_m2": 4.22, "shortest_distance_across_A": 2.16, "interface_dipole_eV": -0.85}, "standard_errors": {}, "definitions": {"electron_barrier_eV": "The substrate's conduction edge less the Fermi level.", "hole_barrier_eV": "The Fermi level less the substrate's valence edge.", "work_of_separation_J_per_m2": "The energy to part the interface into two relaxed slabs, with the film still strained.", "shortest_distance_across_A": "The shortest distance between an atom of the substrate and one of the film.", "interface_dipole_eV": "How far joining raises the film's levels against the substrate's, from where a common vacuum level puts them."}, "search": ["the learned potential PET-MAD, with D3's dispersion, relaxed 32 placings, and has a work of separation of 4.20 J/m² for this one", "SiC ends, before relaxing and in one cell of its face, in Si₄C₄, Si₄C₄ at 1.5 Å", "Zr ends, before relaxing and in one cell of its face, in Zr, Zr at 0.9 Å, Zr at 2.8 Å"], "other_endings": [], "bonding": "shortest distance across 2.16 Å (Zr–C, the film's atom first); contacts within 1.17 times their covalent radii and 0.7 Å of both atoms' shortest: Zr–C 13.1 per nm² at 2.16–2.88 Å, Zr–Si 16.8 per nm² at 2.62–3.07 Å", "structure": {"cell_A": [[5.324, 0.0, 0.0], [0.0, 10.063, 0.0], [0.0, 0.0, 43.2]], "symbols": "Si Si Si Si C C C C Si Si Si Si C C C C Si Si Si Si C C C C Si Si Si Si C C C C Si Si Si Si C C C C Si Si Si Si C C C C Si Si Si Si C C C C Si Si Si Si C C C C Si Si Si Si C C C C Si Si Si Si C C C C Si Si Si Si C C C C Si Si Si Si C C C C Zr Zr Zr Zr Zr Zr Zr Zr Zr Zr Zr Zr Zr Zr Zr Zr Zr Zr Zr Zr Zr Zr Zr Zr Zr Zr Zr Zr Zr Zr", "substrate_atoms": 96, "positions_from_the_learned_potential_A": [[2.85, 0.12, 6.88], [2.47, 5.15, 6.89], [1.08, 2.62, 6.91], [4.24, 7.65, 6.91], [2.64, 1.85, 6.64], [2.68, 6.88, 6.64], [0.9, 4.35, 6.72], [4.42, 9.38, 6.72], [0.02, 10.05, 8.16], [5.3, 5.02, 8.16], [3.54, 2.51, 8.13], [1.78, 7.54, 8.13], [5.3, 1.87, 8.18], [0.02, 6.9, 8.18], [3.55, 4.39, 8.18], [1.77, 9.42, 8.18], [2.67, 10.06, 9.74], [2.65, 5.03, 9.74], [0.88, 2.52, 9.75], [4.44, 7.55, 9.75], [2.66, 1.89, 9.72], [2.66, 6.92, 9.72], [0.87, 4.41, 9.73], [4.45, 9.44, 9.73], [0.0, 10.06, 11.27], [5.32, 5.03, 11.27], [3.55, 2.51, 11.26], [1.78, 7.54, 11.26], [5.32, 1.88, 11.27], [0.0, 6.91, 11.27], [3.55, 4.41, 11.26], [1.78, 9.44, 11.26], [2.66, 10.06, 12.8], [2.66, 5.03, 12.8], [0.89, 2.52, 12.8], [4.44, 7.55, 12.8], [2.66, 1.88, 12.8], [2.66, 6.92, 12.8], [0.89, 4.41, 12.8], [4.44, 9.44, 12.8], [0.0, 10.06, 14.34], [0.0, 5.03, 14.34], [3.55, 2.52, 14.34], [1.77, 7.55, 14.34], [0.0, 1.88, 14.34], [0.0, 6.92, 14.34], [3.55, 4.41, 14.34], [1.77, 9.44, 14.34], [2.66, 10.06, 15.88], [2.66, 5.03, 15.88], [0.89, 2.52, 15.88], [4.44, 7.55, 15.88], [2.66, 1.88, 15.88], [2.66, 6.92, 15.88], [0.89, 4.41, 15.88], [4.44, 9.44, 15.88], [0.0, 10.06, 17.41], [0.0, 5.03, 17.41], [3.55, 2.52, 17.41], [1.77, 7.55, 17.41], [0.0, 1.88, 17.41], [0.0, 6.92, 17.41], [3.55, 4.41, 17.41], [1.77, 9.44, 17.41], [2.67, 10.06, 18.96], [2.66, 5.03, 18.93], [0.88, 2.51, 18.95], [4.44, 7.55, 18.95], [2.66, 1.88, 18.94], [2.66, 6.92, 18.95], [0.89, 4.4, 18.94], [4.45, 9.44, 18.96], [0.02, 10.06, 20.49], [5.32, 5.02, 20.47], [3.54, 2.52, 20.46], [1.78, 7.56, 20.48], [5.31, 1.88, 20.5], [0.01, 6.91, 20.49], [3.55, 4.41, 20.45], [1.8, 9.44, 20.52], [2.7, 10.06, 22.08], [2.66, 5.04, 21.98], [0.86, 2.5, 22.05], [4.45, 7.53, 22.03], [2.62, 1.87, 21.99], [2.67, 6.92, 22.01], [0.91, 4.38, 21.99], [4.48, 9.42, 22.04], [0.1, 0.03, 23.55], [0.02, 5.02, 23.49], [3.55, 2.59, 23.43], [1.69, 7.56, 23.5], [5.3, 1.89, 23.61], [5.3, 6.9, 23.59], [3.6, 4.43, 23.4], [1.9, 9.46, 23.68], [1.25, 2.77, 36.56], [3.92, 1.09, 35.9], [1.25, 1.1, 34.05], [3.91, 9.48, 33.3], [1.25, 2.78, 31.38], [3.92, 1.1, 30.53], [1.33, 1.13, 28.48], [3.92, 9.44, 27.97], [0.95, 2.77, 25.59], [3.68, 0.99, 25.52], [1.25, 6.12, 36.56], [3.92, 4.44, 35.9], [1.25, 4.45, 34.05], [3.91, 2.77, 33.3], [1.25, 6.13, 31.38], [3.92, 4.45, 30.53], [1.31, 4.44, 28.49], [4.09, 2.73, 27.96], [0.98, 6.14, 25.83], [3.54, 4.4, 25.59], [1.25, 9.48, 36.56], [3.92, 7.8, 35.9], [1.25, 7.81, 34.05], [3.91, 6.13, 33.3], [1.25, 9.49, 31.38], [3.92, 7.81, 30.53], [1.25, 7.79, 28.71], [3.9, 6.34, 27.86], [1.14, 9.27, 25.99], [3.79, 7.95, 25.06]], "relaxed_positions_A": [[2.85, 0.12, 6.88], [2.47, 5.15, 6.89], [1.08, 2.62, 6.91], [4.24, 7.65, 6.91], [2.64, 1.85, 6.64], [2.68, 6.88, 6.64], [0.9, 4.35, 6.72], [4.42, 9.38, 6.72], [0.02, 10.05, 8.16], [5.3, 5.02, 8.16], [3.54, 2.51, 8.13], [1.78, 7.54, 8.13], [5.3, 1.87, 8.18], [0.02, 6.9, 8.18], [3.55, 4.39, 8.18], [1.77, 9.42, 8.18], [2.67, 10.06, 9.74], [2.65, 5.03, 9.74], [0.88, 2.52, 9.75], [4.44, 7.55, 9.75], [2.66, 1.89, 9.72], [2.66, 6.92, 9.72], [0.87, 4.41, 9.73], [4.45, 9.44, 9.73], [0.0, 10.06, 11.27], [5.32, 5.03, 11.27], [3.55, 2.51, 11.26], [1.78, 7.54, 11.26], [5.32, 1.88, 11.27], [0.0, 6.91, 11.27], [3.55, 4.41, 11.26], [1.78, 9.44, 11.26], [2.66, 10.06, 12.8], [2.66, 5.03, 12.8], [0.89, 2.52, 12.8], [4.44, 7.55, 12.8], [2.66, 1.88, 12.8], [2.66, 6.92, 12.8], [0.89, 4.41, 12.8], [4.44, 9.44, 12.8], [0.0, 10.06, 14.34], [0.0, 5.03, 14.34], [3.55, 2.52, 14.34], [1.77, 7.55, 14.34], [0.0, 1.88, 14.34], [0.0, 6.92, 14.34], [3.55, 4.41, 14.34], [1.77, 9.44, 14.34], [2.66, 10.06, 15.88], [2.66, 5.03, 15.88], [0.89, 2.52, 15.88], [4.44, 7.55, 15.88], [2.66, 1.88, 15.88], [2.66, 6.92, 15.88], [0.89, 4.41, 15.88], [4.44, 9.44, 15.88], [0.0, 10.06, 17.41], [0.0, 5.03, 17.41], [3.55, 2.52, 17.41], [1.77, 7.55, 17.41], [0.0, 1.88, 17.41], [0.0, 6.92, 17.41], [3.55, 4.41, 17.41], [1.77, 9.44, 17.41], [2.67, 10.06, 18.96], [2.66, 5.03, 18.94], [0.88, 2.51, 18.96], [4.44, 7.55, 18.96], [2.65, 1.88, 18.94], [2.66, 6.92, 18.95], [0.89, 4.4, 18.95], [4.45, 9.44, 18.95], [0.02, 10.06, 20.49], [5.32, 5.02, 20.48], [3.53, 2.52, 20.47], [1.78, 7.56, 20.48], [5.3, 1.88, 20.51], [0.01, 6.91, 20.5], [3.55, 4.41, 20.46], [1.8, 9.44, 20.52], [2.7, 10.06, 22.08], [2.66, 5.04, 21.99], [0.84, 2.5, 22.08], [4.46, 7.53, 22.06], [2.62, 1.88, 21.99], [2.68, 6.92, 22.0], [0.9, 4.39, 22.01], [4.48, 9.42, 22.04], [0.09, 0.01, 23.55], [0.02, 5.02, 23.53], [3.52, 2.6, 23.45], [1.74, 7.55, 23.52], [5.27, 1.88, 23.65], [5.33, 6.92, 23.63], [3.58, 4.44, 23.44], [1.91, 9.45, 23.68], [1.22, 2.76, 36.58], [3.89, 1.08, 35.92], [1.22, 1.09, 34.07], [3.88, 9.47, 33.32], [1.23, 2.77, 31.4], [3.89, 1.09, 30.55], [1.32, 1.14, 28.47], [3.84, 9.46, 27.99], [0.93, 2.81, 25.65], [3.72, 1.0, 25.52], [1.22, 6.11, 36.58], [3.89, 4.43, 35.92], [1.22, 4.44, 34.07], [3.88, 2.76, 33.32], [1.23, 6.12, 31.4], [3.89, 4.44, 30.55], [1.29, 4.45, 28.47], [4.05, 2.69, 27.99], [0.98, 6.16, 25.86], [3.5, 4.45, 25.6], [1.22, 9.47, 36.58], [3.89, 7.78, 35.92], [1.22, 7.79, 34.07], [3.88, 6.12, 33.32], [1.23, 9.48, 31.4], [3.89, 7.8, 30.55], [1.2, 7.8, 28.7], [3.84, 6.33, 27.9], [1.21, 9.29, 25.98], [3.81, 7.93, 25.22]], "largest_force_eV_per_A": 0.033}, "run_times": ["structure search with the learned potential PET-MAD and D3 (126 atoms): 481 s on 16 vCPUs (AMD EPYC).", "r²SCAN+rVV10 potentials and edges of a bulk crystal in our DFT code (8 atoms): 9 s on 16 vCPUs (AMD EPYC).", "HSE06 band edges of a bulk crystal in our DFT code (8 atoms): 6 s on 16 vCPUs (AMD EPYC).", "r²SCAN+rVV10 relaxation of a slab in our DFT code, 3 runs (30 to 126 atoms): 54 to 329 s each on 16 vCPUs (AMD EPYC, Intel Xeon).", "r²SCAN+rVV10 single point of a slab in our DFT code, 3 runs (30 to 126 atoms): 34 to 139 s each on 16 vCPUs (AMD EPYC)."]}